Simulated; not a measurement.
{"title": "F dissolved in ScAl, between its sites and at its vacancies", "series": ["F in intermetallic compounds, at vacancies", "F in intermetallic compounds, between the sites", "Light impurities in ScAl, at Al vacancies", "Light impurities in ScAl, at Sc vacancies", "Light impurities in ScAl, between the sites"], "method": "Plane-wave PAW DFT in VASP 6.6.1, in a neutral periodic cell of the ideal crystal, of fixed size, with no spin–orbit coupling. The supercells have no spin, though PBEsol tested the guest's main structures for a moment. The learned potentials PET-OMat-S 1.0 and PET-MAD-S 1.6 proposed structures and shaped the optimiser's steps, and give none of the values. r²SCAN relaxed them with quicker settings: a coarse 2×2×2 k-mesh, a smearing of 0.2 eV, a cutoff of 400 eV, and softer PAW datasets, some with fewer semicore shells. Those also gave the guest's force constants, by central differences with the host held still. Its final energies are single points at 500 eV, with the recommended or harder datasets, on a 4×4×4 mesh in the coarse mesh's density (Harris's energy), extrapolated from a smearing of 0.1 eV to none. For those each structure was given any symmetry that it had within 0.1 Å, and stretched to those datasets' lattice, which was relaxed at 800 eV. r²SCAN+rVV10, PBEsol and RPBE gave single points at those structures on the coarse mesh, stretched to each one's own lattice (for r²SCAN+rVV10 only to first order, by the pressure), and take r²SCAN's correction for the mesh and its force constants. Each relaxed its own gases and elements.", "search": "Each potential relaxed the guest from starts all over the crystal and within 2.8 Å of each vacancy, and shook the lowest forms. Forms with a neighbour of another element in the vacancy, and the guest at that neighbour's site, were also sought. r²SCAN screened the unlike low ones by single points, and relaxed the likeliest. A lower form can be missed, and the guest meets no other defect or guest. Twenty random cases were searched again, harder and from another seed but with the same potentials. They gave no lower interstitial, and one trap that was 0.04 eV lower. ", "definitions": "A solution energy is that of putting one guest atom in the crystal, in the lowest form found, and is positive where that costs energy. It's static unless it has the zero-point energies, of the guest and the gas alone. At a vacancy the guest may take the empty site or lie beside it, and the removed atom joins its own pure element (face-centred cubic Al; hexagonal close-packed Sc), so those energies are lower in a crystal that is poor in that element, and the sites are not for one equilibrium. A binding energy is that gained when an interstitial guest meets a vacancy that is already there. A solubility is the guests per host atom in equilibrium with 1 bar of each named gas, for an ideal gas and guests that don't meet. Above about −2 it only says how far the guest's activity must fall for the solution to be dilute, and any compound that the guest forms with the host would cap it. Values at a temperature count the guest's own harmonic vibrations and its equivalent places, but not the host's vibrations, expansion, melting or changes of phase, which can be worth a decade or two. A relaxation volume is the defect's swelling of the crystal at a fixed shape: the rise in the cell's pressure times its volume, over the bulk modulus for an even scaling of the perfect crystal. A free crystal's can differ much where the crystal is anisotropic or its atoms shift under pressure, and a small one even in sign. The strain energy is roughly what the even swelling would release, and hasn't been taken off.", "known_errors": "We found no sound measurement for this sort of guest and host, so these values are unchecked. In tests, a still finer mesh moved solution and binding energies by up to 0.07 eV (6%) in eight cases, harder datasets at 600 eV by up to 0.04 eV (1%) in six, and a self-consistent density moved five solution energies by up to 0.03 eV (1%). Seventeen metals' vacancies were within 3% of a second program's. The fine mesh's own correction can be 0.6 eV (20 to 60%), so the other methods, which borrow it, aren't wholly independent. The cell's size wasn't tested. Relaxation volumes come from the coarse mesh, and were up to 12% off for five interstitials, and probably about 20% for copper's vacancy, though one doubtful test gave 50%.", "host": {"name": "ScAl", "structure": "CsCl type", "space_group": "Pm-3m (221)", "r²SCAN lattice constants, Å": [3.372, 3.372, 3.372], "r²SCAN bulk modulus, under a uniform stretch with no relaxation, GPa": 83, "supercell": "108 sites, about 14 Å or more from their images", "formation energy, eV per atom": {"r²SCAN": -0.48, "r²SCAN+rVV10": -0.49, "PBEsol": -0.46, "RPBE": -0.43}, "r²SCAN mean Bader charges, e": {"Sc": 1.28, "Al": -1.28}}, "forms": {"as an interstitial": {"solution energy, eV": {"from F₂ gas": {"static": {"r²SCAN": -3.13, "r²SCAN+rVV10": -3.22, "PBEsol": -2.92, "RPBE": -2.52}, "with zero-point energies": {"r²SCAN": -3.12, "r²SCAN+rVV10": -3.21, "PBEsol": -2.92, "RPBE": -2.52}}, "from HF, leaving H₂": {"static": {"r²SCAN": -0.3, "r²SCAN+rVV10": -0.4, "PBEsol": -0.12, "RPBE": 0.17}, "with zero-point energies": {"r²SCAN": -0.38, "r²SCAN+rVV10": -0.48, "PBEsol": -0.2, "RPBE": 0.1}}}, "agreement": "r²SCAN, r²SCAN+rVV10, PBEsol and RPBE put the static solution energy from F₂ gas from -3.22 to -2.52 eV, a spread of 22% of r²SCAN's value.", "log₁₀ of the solubility in this form": {"under F₂": {"100 °C": {"r²SCAN": 38.5, "r²SCAN+rVV10": 39.7, "PBEsol": 35.7, "RPBE": 30.3}, "400 °C": {"r²SCAN": 19.8, "r²SCAN+rVV10": 20.5, "PBEsol": 18.3, "RPBE": 15.3}, "800 °C": {"r²SCAN": 11.2, "r²SCAN+rVV10": 11.7, "PBEsol": 10.3, "RPBE": 8.4}}, "under HF and H₂": {"100 °C": {"r²SCAN": 1.1, "r²SCAN+rVV10": 2.4, "PBEsol": -1.4, "RPBE": -5.4}, "400 °C": {"r²SCAN": -1.1, "r²SCAN+rVV10": -0.4, "PBEsol": -2.4, "RPBE": -4.7}, "800 °C": {"r²SCAN": -2.0, "r²SCAN+rVV10": -1.5, "PBEsol": -2.8, "RPBE": -4.2}}}, "r²SCAN's lowest form": {"form": "The guest lies 1.69 Å from the nearest site, which is one of Al.", "guest's nearest atoms' distances, Å": {"Al": [2.08, 2.08], "Sc": [2.38, 2.38, 2.38, 2.38]}, "guest's Bader charge, e": -1.04, "guest's Bader volume, Å³": 10.9, "quanta of the guest's vibrations, meV": [20, 26, 26], "relaxation volume, Å³": 5.0, "strain energy of the fixed cell, eV": 0.0, "atoms around the guest (x y z from it, Å)": "Al 0.00 0.00 2.08; Al 0.00 0.00 -2.08; Sc 1.68 -1.68 0.00; Sc -1.68 1.68 0.00; Sc -1.68 -1.68 0.00; Sc 1.68 1.68 0.00; Al -3.35 0.00 -1.71; Al 0.00 -3.35 -1.71"}}, "at the Al vacancy": {"lone vacancy's formation energy, eV": {"r²SCAN": 1.44, "r²SCAN+rVV10": 1.51, "PBEsol": 1.54, "RPBE": 1.26}, "solution energy, with the making of the vacancy, eV": {"from F₂ gas": {"static": {"r²SCAN": -3.05, "r²SCAN+rVV10": -3.09, "PBEsol": -2.66, "RPBE": -2.5}, "with zero-point energies": {"r²SCAN": -3.04, "r²SCAN+rVV10": -3.07, "PBEsol": -2.64, "RPBE": -2.49}}, "from HF, leaving H₂": {"static": {"r²SCAN": -0.23, "r²SCAN+rVV10": -0.27, "PBEsol": 0.14, "RPBE": 0.19}, "with zero-point energies": {"r²SCAN": -0.3, "r²SCAN+rVV10": -0.33, "PBEsol": 0.07, "RPBE": 0.13}}}, "binding energy, eV": {"static": {"r²SCAN": 1.37, "r²SCAN+rVV10": 1.38, "PBEsol": 1.28, "RPBE": 1.24}, "with zero-point energies": {"r²SCAN": 1.36, "r²SCAN+rVV10": 1.37, "PBEsol": 1.27, "RPBE": 1.23}}, "agreement": "r²SCAN, r²SCAN+rVV10, PBEsol and RPBE put the static binding energy from 1.24 to 1.38 eV, a spread of 10% of r²SCAN's value.", "log₁₀ of the vacancies per host atom that would trap half of the guests": {"100 °C": {"r²SCAN": -18.7, "r²SCAN+rVV10": -18.8, "PBEsol": -17.5, "RPBE": -17.0}, "400 °C": {"r²SCAN": -10.5, "r²SCAN+rVV10": -10.5, "PBEsol": -9.8, "RPBE": -9.5}, "800 °C": {"r²SCAN": -6.7, "r²SCAN+rVV10": -6.7, "PBEsol": -6.2, "RPBE": -6.1}}, "in r²SCAN": {"form": "The guest lies 1.68 Å from the nearest site, which is one of Al. Site with no atom of its own within 0.7 Å: Al (1.7 Å from the guest).", "guest's nearest atoms' distances, Å": {"Al": [1.98], "Sc": [2.31, 2.31, 2.31, 2.31]}, "guest's Bader charge, e": -0.98, "guest's Bader volume, Å³": 11.7, "quanta of the guest's vibrations, meV": [32, 32, 32], "relaxation volume, Å³": -1.0, "strain energy of the fixed cell, eV": 0.0, "atoms around the guest (x y z from it, Å)": "Al -1.98 0.00 0.00; Sc 0.08 1.63 -1.63; Sc 0.08 -1.63 -1.63; Sc 0.08 1.63 1.63; Sc 0.08 -1.63 1.63; Al -1.66 0.00 -3.35; Al -1.66 3.35 0.00; Al -1.66 -3.35 0.00"}}, "at the Sc vacancy": {"lone vacancy's formation energy, eV": {"r²SCAN": 1.27, "r²SCAN+rVV10": 1.33, "PBEsol": 1.32, "RPBE": 1.06}, "solution energy, with the making of the vacancy, eV": {"from F₂ gas": {"static": {"r²SCAN": -2.21, "r²SCAN+rVV10": -2.23, "PBEsol": -1.91, "RPBE": -1.76}, "with zero-point energies": {"r²SCAN": -2.2, "r²SCAN+rVV10": -2.22, "PBEsol": -1.9, "RPBE": -1.75}}, "from HF, leaving H₂": {"static": {"r²SCAN": 0.61, "r²SCAN+rVV10": 0.59, "PBEsol": 0.89, "RPBE": 0.93}, "with zero-point energies": {"r²SCAN": 0.54, "r²SCAN+rVV10": 0.52, "PBEsol": 0.82, "RPBE": 0.86}}}, "binding energy, eV": {"static": {"r²SCAN": 0.35, "r²SCAN+rVV10": 0.34, "PBEsol": 0.31, "RPBE": 0.31}, "with zero-point energies": {"r²SCAN": 0.35, "r²SCAN+rVV10": 0.34, "PBEsol": 0.3, "RPBE": 0.3}}, "agreement": "r²SCAN, r²SCAN+rVV10, PBEsol and RPBE put the static binding energy from 0.31 to 0.35 eV, a spread of 11% of r²SCAN's value.", "log₁₀ of the vacancies per host atom that would trap half of the guests": {"100 °C": {"r²SCAN": -5.4, "r²SCAN+rVV10": -5.3, "PBEsol": -4.8, "RPBE": -4.8}, "400 °C": {"r²SCAN": -3.3, "r²SCAN+rVV10": -3.3, "PBEsol": -3.0, "RPBE": -3.0}, "800 °C": {"r²SCAN": -2.3, "r²SCAN+rVV10": -2.3, "PBEsol": -2.1, "RPBE": -2.1}}, "in r²SCAN": {"form": "The guest lies 1.69 Å from the nearest site, which is one of Al. Site with no atom of its own within 0.7 Å: Sc (2.4 Å from the guest).", "guest's nearest atoms' distances, Å": {"Al": [1.99, 1.99], "Sc": [2.34, 2.37, 2.37]}, "guest's Bader charge, e": -1.03, "guest's Bader volume, Å³": 11.7, "quanta of the guest's vibrations, meV": [26, 27, 31], "relaxation volume, Å³": -4.8, "strain energy of the fixed cell, eV": 0.0, "atoms around the guest (x y z from it, Å)": "Al -0.16 -1.97 -0.16; Al -0.16 1.97 -0.16; Sc 1.65 0.00 1.65; Sc -1.69 0.00 1.66; Sc 1.66 0.00 -1.69; Al -3.22 1.56 -0.24; Al -3.22 -1.56 -0.24; Al -0.24 1.56 -3.22"}}}, "run_times": ["a perfect crystal, relaxed in r²SCAN in VASP, 4 runs (1 to 2 atoms): 33 to 265 s each on 32 vCPUs (AMD EPYC, Intel Xeon).", "a perfect crystal, relaxed in PBEsol in VASP, 3 runs (1 to 2 atoms): 27 to 106 s each on 32 vCPUs (AMD EPYC).", "a perfect crystal, relaxed in RPBE in VASP, 3 runs (1 to 2 atoms): 27 to 97 s each on 32 vCPUs (AMD EPYC).", "a perfect crystal, relaxed in r²SCAN+rVV10 in VASP, 3 runs (1 to 2 atoms): 52 to 306 s each on 32 vCPUs (AMD EPYC).", "a reference gas, relaxed in r²SCAN in VASP, with its vibrations, 3 runs (2 atoms): 197 to 355 s each on 16 vCPUs (AMD EPYC, Intel Xeon).", "a reference gas, relaxed in PBEsol in VASP, with its vibrations, 3 runs (2 atoms): 142 to 195 s each on 16 vCPUs (AMD EPYC, Intel Xeon).", "a reference gas, relaxed in RPBE in VASP, with its vibrations, 3 runs (2 atoms): 90 to 153 s each on 16 vCPUs (AMD EPYC).", "a reference gas, relaxed in r²SCAN+rVV10 in VASP, with its vibrations, 3 runs (2 atoms): 550 to 829 s each on 16 vCPUs (AMD EPYC).", "single points in r²SCAN and r²SCAN+rVV10 in VASP, with Bader charges by critic2, and r²SCAN's levels on the fine mesh, 7 runs (107 to 109 atoms): 3,251 to 6,846 s each on 32 vCPUs (AMD EPYC, Intel Xeon).", "a PBEsol single point in VASP, on the coarse mesh, 7 runs (107 to 109 atoms): 733 to 1,367 s each on 16 vCPUs (AMD EPYC, Intel Xeon).", "a RPBE single point in VASP, on the coarse mesh, 7 runs (107 to 109 atoms): 852 to 982 s each on 16 vCPUs (AMD EPYC, Intel Xeon).", "a search for forms and paths with the learned potential PET-OMat-S 1.0, which only proposes structures (109 atoms): 229 s on 8 vCPUs (AMD EPYC).", "a search for forms and paths with the learned potential PET-MAD-S 1.6, which only proposes structures (109 atoms): 382 s on 8 vCPUs (AMD EPYC).", "the choice of the next runs, with any further paths from the learned potential PET-OMat-S 1.0, 3 runs: 2 to 3 s each on 4 vCPUs (AMD EPYC, Intel Xeon).", "a r²SCAN single point in VASP, to screen a proposed structure, 13 runs (107 to 109 atoms): 648 to 2,546 s each on 16 vCPUs (AMD EPYC, Intel Xeon).", "a r²SCAN relaxation in VASP, with the guest's force constants, 4 runs (108 to 109 atoms): 3,284 to 3,751 s each on 32 vCPUs (AMD EPYC, Intel Xeon).", "a r²SCAN search for a saddle in VASP, with the guest's force constants and a descent to its ends (109 atoms): 7,649 s on 32 vCPUs (AMD EPYC).", "PBEsol single points in VASP, with and without spin, 4 runs (108 to 109 atoms): 1,711 to 2,809 s each on 16 vCPUs (AMD EPYC, Intel Xeon).", "a search for single sites' forms with the learned potential PET-MAD-S 1.6, which only proposes structures, 2 runs (107 atoms): 160 to 167 s each on 4 vCPUs (AMD EPYC).", "a search for single sites' forms with the learned potential PET-OMat-S 1.0, which only proposes structures, 2 runs (107 atoms): 100 to 107 s each on 4 vCPUs (AMD EPYC).", "a r²SCAN relaxation in VASP, 2 runs (107 atoms): 1,188 to 1,536 s each on 32 vCPUs (AMD EPYC, Intel Xeon).", "a search for the guest's forms at a vacancy with the learned potential PET-OMat-S 1.0, which only proposes structures, 4 runs (108 atoms): 86 to 160 s each on 8 vCPUs (AMD EPYC, Intel Xeon).", "a search for the guest's forms at a vacancy with the learned potential PET-MAD-S 1.6, which only proposes structures, 2 runs (108 atoms): 141 to 165 s each on 8 vCPUs (Intel Xeon)."]}